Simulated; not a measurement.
{"formula": "RaMnH9", "space_group": "P6_3/mmc", "property": "effective masses", "method": {"name": "r²SCAN without spin–orbit coupling or phonons, as the bare bands' conductivity masses, averaged over each edge's carriers at 300 K", "program": "The DFT code and BoltzTraP2 26.3.1"}, "notes": ["A carrier's mass is the harmonic mean over directions.", "The distance to the next band is the least at one k-point, among the states within 0.1 eV of the edge.", "Coordinates of k are in the reciprocal axes of the conventional cell.", "The remaining notes are on the crystal's structure and ground state.", "Nearly all the compounds of Ra from which the hull is built are copies of like elements' compounds, so a missing competing phase is likelier than usual.", "The gap in r²SCAN is typically 20 to 30% too narrow, by our tests."], "caution": "Some of these results are doubtful; see the notes after them.", "structure": {"cell": {"a": 5.143, "c": 9.605}, "sites": [["Ra", "2a", 0, 0, 0], ["Mn", "2c", "1/3", "2/3", 0.25], ["H", "6h", 0.1644, 0.3288, 0.25], ["H", "12k", 0.4585, 0.917, 0.1394]], "relaxed_in": "r²SCAN", "starting_structure": "a guess, made by putting other elements into another crystal's structure, with its cell estimated from like compounds, by learned potentials and a fit to DFT's volumes"}, "values": {"electron_mass_mₑ": 1.3, "electron_masses_by_direction_mₑ": {"in the ab plane": 2.4, "along c": 0.65}, "electron_density_of_states_mass_mₑ": 1.5, "effective_density_of_conduction_states_at_300_K_per_cm3": 4.6e+19, "conduction_bottom_at": "Γ", "distance_to_the_next_conduction_band_eV": 0.97, "hole_mass_mₑ": 8.5, "hole_masses_by_direction_mₑ": {"in the ab plane": 14, "along c": 4.8}, "hole_density_of_states_mass_mₑ": 21, "effective_density_of_valence_states_at_300_K_per_cm3": 2.4e+21, "valence_top_at": "near k = (0.43, 0, 0)", "distance_to_the_next_valence_band_eV": 0.0}, "ground_state": {"method": "r²SCAN", "program": "dft", "energy_above_hull_meV_per_atom": 0, "magnetic_order": "none"}, "notes_on_the_results": {"on_the_method": {"known_error": "We have no test on bands as narrow as its holes', whose masses depend strongly on the functional, and whose real carriers often hop as small polarons."}}, "run_times": {"this_property": ["r²SCAN single point with band energies, 2 runs (22 atoms, 75 k-points): 5 s (bands at 1 k-point) and 21 s (bands at 30 k-points) on 4 vCPUs.", "r²SCAN single point with band energies, 4 runs (22 atoms, 75 k-points): from 7 s (bands at 157 k-points) to 21 s (bands at 320 k-points) on 16 vCPUs (Intel Xeon), summing to 59 s.", "BoltzTraP2, band interpolation and Boltzmann transport (22 atoms, 4 bands, 329 irreducible k-points): 6 s on 4 vCPUs (Intel Xeon).", "Together these used 18 vCPU-minutes."]}}